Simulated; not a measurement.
{"formula": "Fe5Al", "space_group": "C2/m", "property": "orbital make-up of the electronic states", "method": {"name": "r²SCAN, with Löwdin's projections of the states", "program": "our DFT code", "known_error": "In our tests on 61 crystals, our DFT code and VASP agreed within 0.05 eV on a centre and 1 point on a share nine times in ten, but another choice of orbitals often changes a share by 10 to 60% of itself, and typically moves a centre by 0.1 eV, or by 0.3 for an early metal's d and 0.7 for a metal's p."}, "notes": ["Our DFT code projects the states on free atoms' orbitals, made orthogonal by Löwdin's method, and our own script averages over energy, so counts and shares are approximate.", "A shell's centre is the mean energy of the middle 80% of its filled states, over all its element's atoms, and its marks are the means around their 10% and 90% points. Its count includes its share of the bonds, so a formally empty shell has one too.", "Energies are from the Fermi level, and states are counted down to −12 eV, or −17 for Al 3p. A shell may have gaps between its marks, so its centre is a mean and needn't be a level. Weight in a distant band can pull a mark far out, and the centre too.", "Densities of states are of both spins, and are converged to about 5%, except beside narrow peaks and in dips. Those at the Fermi level are averaged over about 0.1 eV, so beside a steep edge they take in its tail.", "The rest of the states lies in shells that aren't named, such as most elements' outer s, or in no orbital, as between the atoms. Most metals' empty p shells aren't projected on, so their neighbours' counts and shares take in part of that weight.", "The remaining notes are on the crystal's structure and ground state.", "r²SCAN can give a metal moments that are too large, or that the real one lacks, and can choose the wrong order."], "structure": {"cell": {"a": 8.645, "b": 4.07, "c": 5.021, "beta": 125.86}, "sites": [["Fe", "2a", 0, 0, 0], ["Fe", "4i", 0.3275, 0, 0.1506], ["Fe", "4i", 0.3398, 0, 0.6619], ["Al", "2c", 0, 0, 0.5]], "relaxed_in": "r²SCAN", "starting_structure": "a guess, made by putting other elements into another crystal's structure, and relaxing or resizing it with learned potentials"}, "values": {"filled_shells": {"Fe 3d": {"electrons_per_atom": 6.8, "centre_eV": -2.37, "lower_mark_eV": -4.4, "upper_mark_eV": -0.8}, "Al 3p": {"electrons_per_atom": 2.7, "centre_eV": -3.71, "lower_mark_eV": -6.2, "upper_mark_eV": -1.1}}, "states_at_the_fermi_level_per_eV_per_atom": 0.49, "mean_states_per_eV_per_atom_in_ranges_from_the_fermi_level": {"−1.5 to 0 eV": 1.22, "−0.3 to 0 eV": 0.53, "0 to 0.3 eV": 0.45, "0 to 1.5 eV": 0.5}, "shares_at_the_fermi_level_percent": {"Fe 3d": 78, "Al 3p": 7, "the rest": 15}, "states_at_the_fermi_level_per_eV_per_atom_of_its_element": {"Fe 3d": 0.45, "Al 3p": 0.21}}, "ground_state": {"method": "r²SCAN", "program": "our DFT code", "energy_above_hull_meV_per_atom": 0, "magnetic_order": "ferromagnetic"}, "notes_on_the_results": {"notes": ["Within 1.5 eV of the Fermi level the density of states, per eV and atom and averaged over about 0.1 eV, is highest (1.90) at the lower end of that range. Within 1.5 eV of the Fermi level it is lowest (0.31) at +0.40 eV.", "The remaining notes are on the crystal's structure and ground state.", "An estimate puts this formula's other structure higher. It rests on a stored DFT result in our DFT code's r²SCAN+rVV10, shifted by a fit to the scale of our DFT code's r²SCAN. Only the shift depends on a structure that a learned potential relaxed."]}, "run_times": {"this_property": ["Our DFT code, r²SCAN single point with density of states (6 atoms, 11×11×11 k-mesh, 21×21×21 k-mesh for the density of states, spin-polarised): 65 s on 16 vCPUs (AMD EPYC)."]}}